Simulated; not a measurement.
{"title": "Ordered monolayers of R–SH (R = 1H,1H,2H,2H-perfluorodecyl) on bare Ir(111)", "method": "Plane-wave PAW DFT in VASP 6.6.1, at 0 K with no vibrations. rev-vdW-DF2 relaxed the structures, and r²SCAN+rVV10, optB88-vdW and BEEF-vdW are single points on those. The three vdW-DFs use VASP's recommended PAW datasets at 500 eV, and r²SCAN+rVV10 harder ones at 600 eV. The single points have real-space projectors, a dipole correction and on a metal a finer mesh of k-points than the relaxations. Smearing is Gaussian, of 0.15 eV on a metal and otherwise 0.03, and energies are extrapolated to none. At each density, rigid molecules with extended chains were packed from random starts, the learned potential PET-MAD-S with D3 relaxed and varied the best of those, and DFT relaxed the lowest few. The free molecule is the lowest of up to four conformers, with its chain extended.", "known_errors": "This kind of calculation missed our marks against measured monolayers, each of which was compared at its measured density, or else at the one with the lowest energy per molecule. For 33 layers the change of work function was off by 0.5 to 0.6 eV (69 to 87%, by the functional), mostly too negative, which is about as poor as guessing one value. Only 8 of those were measured from a clean face, and there rev-vdW-DF2 was off by 0.4 eV (56%). The tilts of 22 were off by 23° (109%), mostly too large. The thicknesses of 13 were off by 18%, and the densities of 18 by 19%, both mostly too small. The energies are unchecked. A second, harder search of 55 random layers found a packing over 0.1 eV lower for 3 of them, by up to 0.3 eV (16%). It moved their changes of work function, which depend strongly on the packing, by about 0.14 eV (12%) on average, and by up to 1.6 eV. Finer k-points moved 16 layers' energies by at most 0.02 eV (0.3% on average). The layer is a perfect crystal with at most three molecules in its cell, on a flat face. So small a cell can space the heads unevenly, which overstates a layer's crowding. A real layer has disordered chains, domains and pinholes, and may rebuild the face, as thiolates do on Cu, Ag and Au by binding adatoms. The search started from the stated form of the head, with acidic protons free to move, so another form may be lower. No barrier to forming the layer, or to its falling apart, was calculated. The energies leave out the entropy that a gas loses on binding, and any solvent, so they don't by themselves say which density forms. ", "face": {"name": "bare Ir(111)", "made": "The slab was cut from the bulk crystal, with 4 atomic layers. The lowest 2 are held at the bulk's places. It keeps the lattice constants of r²SCAN+rVV10, and was relaxed again in each layer's own cell."}, "molecule": {"formula": "C₁₀H₅F₁₇S", "smiles": "SCCC(F)(F)C(F)(F)C(F)(F)C(F)(F)C(F)(F)C(F)(F)C(F)(F)C(F)(F)F", "R": "1H,1H,2H,2H-perfluorodecyl"}, "equation": "R–SH → RS* + ½ H₂", "notation": "* marks what is on the face, and a negative energy is downhill from the clean face and the gas. A tilt is from the face's normal, and the thickness runs from the clean face's highest atom to each molecule's highest, both other than H, and is averaged over the cell's molecules. The change of work function is that of the vacuum level over the face, against that under the slab.", "layers": [{"molecules_per_nm²": 3.14, "area_per_molecule_Å²": 31.8, "molecules_in_the_cell": 2, "k_points": "4×8", "energy_of_the_equation_per_molecule_eV": {"rev-vdW-DF2": -2.41, "r²SCAN+rVV10": -2.72, "optB88-vdW": -2.77, "BEEF-vdW": -2.18}, "energy_per_area_in_rev-vdW-DF2_eV_per_nm²": -7.6, "change_of_work_function_eV": {"rev-vdW-DF2": -0.48, "r²SCAN+rVV10": -0.46, "optB88-vdW": -0.44, "BEEF-vdW": -0.32}, "work_function_of_the_clean_slab_eV": {"rev-vdW-DF2": 5.79, "r²SCAN+rVV10": 5.65, "optB88-vdW": 5.78, "BEEF-vdW": 5.72}, "tilt_of_each_tail_degrees": [36, 37], "thickness_Å": 13.1, "gauche_bonds_within_the_cell's_tails": 0, "each_molecule's_bonds_to_the_face_Å": ["S–Ir 2.33, S–Ir 2.36, S–Ir 2.96", "S–Ir 2.33, S–Ir 2.36"], "packings_relaxed_with_the_potential": 80, "DFT's_other_packings_above_it_eV_per_molecule": [0.01, 0.15]}, {"molecules_per_nm²": 2.62, "area_per_molecule_Å²": 38.2, "molecules_in_the_cell": 1, "k_points": "6×8", "energy_of_the_equation_per_molecule_eV": {"rev-vdW-DF2": -2.47, "r²SCAN+rVV10": -2.77, "optB88-vdW": -2.83, "BEEF-vdW": -2.25}, "energy_per_area_in_rev-vdW-DF2_eV_per_nm²": -6.5, "change_of_work_function_eV": {"rev-vdW-DF2": -0.59, "r²SCAN+rVV10": -0.56, "optB88-vdW": -0.55, "BEEF-vdW": -0.45}, "work_function_of_the_clean_slab_eV": {"rev-vdW-DF2": 5.79, "r²SCAN+rVV10": 5.65, "optB88-vdW": 5.78, "BEEF-vdW": 5.72}, "tilt_of_each_tail_degrees": [50], "thickness_Å": 11.4, "gauche_bonds_within_the_cell's_tails": 0, "each_molecule's_bonds_to_the_face_Å": ["S–Ir 2.34, S–Ir 2.36, S–Ir 2.97"], "packings_relaxed_with_the_potential": 58, "DFT's_other_packings_above_it_eV_per_molecule": [0.05, 0.11]}, {"molecules_per_nm²": 2.24, "area_per_molecule_Å²": 44.6, "molecules_in_the_cell": 1, "k_points": "7×7", "energy_of_the_equation_per_molecule_eV": {"rev-vdW-DF2": -2.41, "r²SCAN+rVV10": -2.76, "optB88-vdW": -2.77, "BEEF-vdW": -2.11}, "energy_per_area_in_rev-vdW-DF2_eV_per_nm²": -5.4, "change_of_work_function_eV": {"rev-vdW-DF2": -0.5, "r²SCAN+rVV10": -0.48, "optB88-vdW": -0.46, "BEEF-vdW": -0.37}, "work_function_of_the_clean_slab_eV": {"rev-vdW-DF2": 5.79, "r²SCAN+rVV10": 5.64, "optB88-vdW": 5.77, "BEEF-vdW": 5.72}, "tilt_of_each_tail_degrees": [57], "thickness_Å": 10.0, "gauche_bonds_within_the_cell's_tails": 0, "each_molecule's_bonds_to_the_face_Å": ["S–Ir 2.34, S–Ir 2.35"], "packings_relaxed_with_the_potential": 56, "DFT's_other_packings_above_it_eV_per_molecule": [0.0, 0.13]}], "between_the_densities": {"molecules_per_nm²_with_the_lowest_energy_per_molecule": {"rev-vdW-DF2": 2.62, "r²SCAN+rVV10": 2.62, "optB88-vdW": 2.62, "BEEF-vdW": 2.62}, "one_density_is_within_0.05_eV_of_the_lowest_in_every_method": true, "energy_of_each_added_molecule_eV": {"from 2.24 to 2.62 per nm²": {"rev-vdW-DF2": -2.8, "r²SCAN+rVV10": -2.8, "optB88-vdW": -3.2, "BEEF-vdW": -3.1}, "from 2.62 to 3.14 per nm²": {"rev-vdW-DF2": -2.1, "r²SCAN+rVV10": -2.5, "optB88-vdW": -2.4, "BEEF-vdW": -1.8}}, "note": "An added molecule's energy is a small difference between two layers, which magnifies their errors several times."}, "structure_of_one_layer": {"molecules_per_nm²": 3.14, "cell_Å": [[1.355, 11.739, 0.0], [-5.422, 0.0, 0.0], [0.0, 0.0, 42.0]], "atoms_Å": ["Ir -1.36 8.61 1.00 held", "Ir 0.00 7.83 3.21 held", "Ir -4.07 7.05 5.43", "Ir -2.67 6.23 7.61", "Ir -2.71 10.96 1.00 held", "Ir -1.36 10.17 3.21 held", "Ir 0.00 9.39 5.42", "Ir -4.07 8.61 7.72", "Ir -4.07 8.61 1.00 held", "Ir -2.71 7.83 3.21 held", "Ir -1.35 7.04 5.42", "Ir 0.01 6.24 7.71", "Ir 0.00 10.96 1.00 held", "Ir -4.07 10.17 3.21 held", "Ir -2.72 9.39 5.47", "Ir -1.38 8.62 7.60", "Ir -2.71 1.57 1.00 held", "Ir -1.36 0.78 3.21 held", "Ir 0.00 -0.01 5.42", "Ir -2.71 10.96 7.72", "Ir -4.07 3.91 1.00 held", "Ir -2.71 3.13 3.21 held", "Ir -1.36 2.34 5.43", "Ir -0.03 1.60 7.59", "Ir 0.00 1.57 1.00 held", "Ir -4.07 0.78 3.21 held", "Ir -2.71 -0.00 5.43", "Ir 0.03 10.94 7.61", "Ir -1.36 3.91 1.00 held", "Ir 0.00 3.13 3.21 held", "Ir -4.06 2.34 5.42", "Ir -2.70 1.59 7.70", "Ir -2.71 6.26 1.00 held", "Ir -1.36 5.48 3.21 held", "Ir -0.00 4.70 5.44", "Ir -4.06 3.92 7.62", "Ir 0.00 6.26 1.00 held", "Ir -4.07 5.48 3.21 held", "Ir -2.71 4.69 5.41", "Ir -1.36 3.92 7.62", "S 0.85 7.29 9.61", "C -0.54 7.93 10.65", "C 0.02 8.96 11.62", "C -1.03 9.44 12.60", "F -1.68 8.38 13.19", "F -2.01 10.18 11.95", "C -0.42 10.32 13.73", "F 0.50 11.16 13.17", "F 0.22 9.46 14.58", "C -1.43 11.20 14.54", "F -1.65 12.35 13.83", "F -2.62 10.54 14.66", "C -0.92 11.55 15.99", "F 0.44 11.64 15.97", "F -1.30 10.53 16.81", "C -1.47 12.89 16.58", "F -0.76 13.93 16.03", "F -2.78 13.03 16.24", "C -1.35 12.96 18.14", "F -2.36 12.21 18.68", "F -0.15 12.43 18.52", "C -1.45 14.41 18.71", "F -2.45 15.07 18.06", "F -0.27 15.05 18.49", "C -1.76 14.50 20.24", "F -0.90 13.72 20.94", "F -1.62 15.78 20.64", "F -3.02 14.10 20.50", "H -0.95 7.04 11.16", "H -1.33 8.36 10.00", "H 0.41 9.83 11.07", "H 0.86 8.53 12.21", "S -3.25 0.37 9.61", "C -4.53 1.25 10.61", "C -3.89 2.48 11.24", "C -4.82 3.16 12.23", "F -5.42 2.23 13.06", "F -5.85 3.82 11.58", "C -4.06 4.20 13.12", "F -3.64 5.22 12.30", "F -2.95 3.58 13.62", "C -4.85 4.82 14.33", "F -5.94 5.49 13.85", "F -5.27 3.79 15.13", "C -4.01 5.83 15.21", "F -3.68 6.89 14.42", "F -2.87 5.21 15.63", "C -4.75 6.38 16.49", "F -5.72 7.25 16.09", "F -5.34 5.36 17.16", "C -3.78 7.12 17.48", "F -2.97 6.19 18.07", "F -3.01 8.00 16.77", "C -4.50 7.92 18.61", "F -5.51 7.16 19.14", "F -5.03 9.06 18.08", "C -3.58 8.36 19.80", "F -2.49 9.01 19.34", "F -4.28 9.20 20.60", "F -3.18 7.30 20.53", "H -4.85 0.51 11.37", "H -5.41 1.50 9.98", "H -3.63 3.21 10.46", "H -2.97 2.20 11.76"]}, "run_times": ["rev-vdW-DF2 relaxation of a molecule in VASP, with the learned potential PET-MAD-S choosing the steps, 2 runs (33 atoms): 560 to 885 s each on 32 vCPUs (AMD EPYC).", "single points of a molecule in VASP, in rev-vdW-DF2, optB88-vdW, BEEF-vdW (33 atoms): 979 s on 32 vCPUs (AMD EPYC).", "single points of a molecule in VASP, in r²SCAN+rVV10 (33 atoms): 434 s on 32 vCPUs (AMD EPYC).", "rev-vdW-DF2 relaxation of a molecule in VASP, with the learned potential PET-MAD-S choosing the steps (2 atoms): 160 s on 8 vCPUs (AMD EPYC).", "single points of a molecule in VASP, in rev-vdW-DF2, optB88-vdW, BEEF-vdW (2 atoms): 206 s on 8 vCPUs (AMD EPYC).", "single points of a molecule in VASP, in r²SCAN+rVV10 (2 atoms): 183 s on 8 vCPUs (AMD EPYC).", "search over packings with the learned potential PET-MAD-S and D3 (104 atoms): 812 s on 32 vCPUs (AMD EPYC).", "rev-vdW-DF2 relaxation in VASP, with the learned potential PET-MAD-S choosing the steps, 9 runs (56 to 104 atoms): 1,103 to 12,471 s each on 32 vCPUs (AMD EPYC, Intel Xeon).", "rev-vdW-DF2 relaxation in VASP, with the learned potential PET-MAD-S choosing the steps, 7 runs (24 to 40 atoms): 735 to 2,072 s each on 16 vCPUs (AMD EPYC, Intel Xeon).", "single points in VASP, in rev-vdW-DF2, optB88-vdW, BEEF-vdW, 4 runs (56 to 104 atoms): 2,230 to 4,256 s each on 32 vCPUs (AMD EPYC).", "single points in VASP, in rev-vdW-DF2, optB88-vdW, BEEF-vdW, 4 runs (24 to 40 atoms): 2,709 to 4,055 s each on 16 vCPUs (AMD EPYC).", "single points in VASP, with no result as it ran out of memory: 4,292 s on 32 vCPUs (AMD EPYC).", "single points in VASP, in r²SCAN+rVV10 (104 atoms): 12,887 s on 60 vCPUs (AMD EPYC).", "single points in VASP, in rev-vdW-DF2, with spin, 3 runs (56 to 104 atoms): 799 to 2,359 s each on 32 vCPUs (AMD EPYC).", "single points in VASP, in r²SCAN+rVV10, 5 runs (24 to 60 atoms): 4,573 to 14,453 s each on 32 vCPUs (AMD EPYC, Intel Xeon).", "search over packings with the learned potential PET-MAD-S and D3, 2 runs (56 to 60 atoms): 286 to 324 s each on 16 vCPUs (AMD EPYC)."]}